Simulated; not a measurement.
{"material": "amorphous Si₅₅Ta₃₉Y₆ oxide", "family": "silicate, aluminate and oxynitride glasses", "design": {"Al": 0, "Mg": 0, "Sr": 0, "La": 0, "Y": 6, "Sc": 0, "Ta": 39, "Ti": 0, "nitrogen": 0}, "nominal_atomic_percent": {"Si": 17.38, "Ta": 12.32, "Y": 1.9, "O": 68.4}, "method": "One small cell of this glass, which a learned potential quenched from the melt. r²SCAN in the DFT code relaxed the atoms without spin, in a cell whose volume the potential had set, and HSE06 was run on the result. A gap lies between a cell's highest filled and lowest empty levels at Γ, so tail and defect states count. The formation energy is from the elements' crystals and O₂ and N₂ molecules, with no correction. The quench is many orders of magnitude faster than any real melt's, and the glass has no hydrogen or pores, so a deposited film may be denser or lighter. This composition may crystallise or unmix when it is really melted.", "check_against_measurements": "None of these values has been checked against measurements.", "atoms_in_the_cell": {"O": 52, "Si": 14, "Ta": 9, "Y": 1}, "shows_crystalline_order": false, "formation_energy_ev_per_atom": -2.975, "r2scan_gap_ev": 4.108, "hse06_gap_ev": 5.243, "relaxation": {"converged": true, "steps": 11, "energy_change_ev": -0.238, "largest_force_left_ev_per_angstrom": 0.05}, "structure_from_the_learned_potential": {"cubic_cell_side_angstrom": 10.566, "positions_angstrom": {"O": [[3.65, 1.858, 0.063], [9.772, 0.128, 5.45], [3.897, 9.772, 0.599], [6.95, 4.113, 1.234], [5.421, 3.997, 5.771], [0.145, 4.28, 6.043], [9.58, 0.978, 7.974], [3.814, 4.376, 7.794], [10.179, 0.787, 2.702], [6.326, 8.194, 5.579], [5.862, 3.605, 9.371], [6.658, 9.826, 1.02], [7.106, 3.566, 3.875], [4.35, 1.952, 6.973], [9.098, 7.998, 4.764], [3.678, 4.502, 10.431], [1.178, 7.552, 6.294], [0.966, 9.949, 7.339], [3.548, 8.08, 5.2], [9.158, 0.299, 10.488], [3.651, 7.291, 1.872], [7.291, 5.804, 5.245], [1.23, 1.514, 9.506], [5.387, 6.125, 9.081], [9.75, 8.97, 1.908], [1.191, 9.157, 4.197], [4.745, 10.244, 5.906], [7.118, 7.876, 8.059], [7.306, 1.714, 2.048], [3.66, 10.493, 8.4], [4.929, 3.032, 2.391], [0.598, 7.836, 8.959], [0.575, 2.981, 3.843], [9.347, 8.607, 7.242], [10.358, 2.735, 1.008], [6.151, 7.401, 0.697], [5.124, 9.168, 3.419], [0.988, 1.819, 6.271], [8.107, 3.623, 6.394], [2.73, 3.546, 5.517], [9.94, 3.637, 8.455], [6.276, 0.256, 7.997], [2.052, 2.058, 2.015], [1.092, 6.997, 1.181], [8.996, 5.944, 7.198], [1.843, 6.708, 3.764], [8.74, 8.033, 10.157], [8.032, 10.048, 3.439], [2.471, 4.84, 2.088], [1.308, 9.726, 0.106], [8.089, 2.528, 9.94], [7.94, 5.233, 9.784]], "Si": [[4.834, 0.447, 7.335], [4.962, 8.9, 5.046], [6.976, 4.225, 5.355], [0.461, 2.155, 2.418], [1.967, 7.881, 4.888], [1.128, 3.177, 5.374], [0.397, 8.405, 7.452], [2.28, 6.458, 2.211], [4.064, 3.444, 6.479], [0.051, 0.609, 6.751], [4.652, 4.683, 9.146], [6.578, 3.102, 2.441], [9.439, 4.376, 7.062], [7.218, 3.829, 10.219]], "Ta": [[7.088, 6.907, 9.698], [3.382, 3.289, 1.352], [2.74, 0.347, 9.97], [8.187, 0.097, 1.656], [9.855, 9.551, 3.912], [7.975, 7.344, 6.184], [4.991, 8.676, 1.596], [9.994, 2.156, 9.702], [0.084, 8.316, 0.257]], "Y": [[8.073, 9.956, 8.641]]}}, "structure_relaxed_by_dft": {"cubic_cell_side_angstrom": 10.566, "positions_angstrom": {"O": [[3.718, 1.835, 0.032], [9.787, 0.094, 5.441], [3.927, 9.776, 0.623], [6.87, 4.148, 1.166], [5.432, 3.866, 5.737], [0.175, 4.266, 6.016], [9.591, 0.96, 7.958], [3.832, 4.429, 7.742], [10.224, 0.767, 2.703], [6.348, 8.289, 5.589], [5.873, 3.606, 9.267], [6.665, 9.867, 1.053], [7.13, 3.707, 3.814], [4.29, 1.951, 7.055], [9.071, 7.987, 4.75], [3.699, 4.447, 10.4], [1.193, 7.523, 6.333], [0.983, 9.93, 7.304], [3.557, 8.063, 5.188], [9.175, 0.34, 10.463], [3.629, 7.341, 1.946], [7.145, 5.84, 5.364], [1.234, 1.468, 9.54], [5.399, 6.116, 9.138], [9.721, 9.012, 1.872], [1.143, 9.055, 4.192], [4.659, 10.261, 5.922], [7.109, 7.856, 8.058], [7.362, 1.786, 2.061], [3.605, 10.473, 8.44], [4.939, 3.01, 2.392], [0.577, 7.89, 8.993], [0.608, 2.963, 3.816], [9.342, 8.606, 7.234], [10.361, 2.708, 0.988], [6.137, 7.433, 0.717], [5.123, 9.191, 3.438], [0.993, 1.799, 6.249], [8.128, 3.638, 6.334], [2.743, 3.52, 5.492], [9.939, 3.607, 8.418], [6.219, 0.231, 8.022], [2.068, 2.062, 1.964], [1.08, 6.981, 1.25], [9.053, 5.95, 7.111], [1.855, 6.626, 3.825], [8.726, 8.032, 10.167], [8.037, 10.089, 3.433], [2.554, 4.852, 2.088], [1.329, 9.699, 0.209], [8.096, 2.565, 9.962], [7.92, 5.254, 9.728]], "Si": [[4.78, 0.443, 7.362], [4.947, 8.923, 5.065], [6.958, 4.231, 5.346], [0.481, 2.132, 2.397], [1.966, 7.835, 4.917], [1.145, 3.153, 5.353], [0.398, 8.399, 7.463], [2.293, 6.45, 2.267], [4.054, 3.429, 6.476], [0.066, 0.587, 6.74], [4.656, 4.684, 9.108], [6.587, 3.157, 2.411], [9.459, 4.369, 7.02], [7.192, 3.846, 10.163]], "Ta": [[7.099, 6.934, 9.711], [3.409, 3.291, 1.335], [2.743, 0.36, 10.023], [8.18, 0.132, 1.669], [9.84, 9.543, 3.91], [7.962, 7.354, 6.198], [4.998, 8.68, 1.62], [9.972, 2.119, 9.695], [0.108, 8.307, 0.302]], "Y": [[8.061, 9.959, 8.648]]}}, "run_times": ["a learned potential's quench at 7 K/ps in LAMMPS, 4 melts to a run, 4 runs (399 to 402 atoms): 2,657 to 4,252 s each on 4 vCPUs (AMD EPYC, Intel Xeon).", "a learned potential's quench of 6 small cells in LAMMPS (82 atoms): 217 s on 4 vCPUs (AMD EPYC).", "r²SCAN relaxation, 6 runs (76 to 83 atoms): 39 to 100 s each on 16 vCPUs (AMD EPYC, Intel Xeon).", "r²SCAN single point, 6 runs (76 to 83 atoms): 6 to 15 s each on 16 vCPUs (AMD EPYC, Intel Xeon).", "HSE06 single point, 6 runs (76 to 83 atoms): 12 to 42 s each on 16 vCPUs (AMD EPYC)."]}